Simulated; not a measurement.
{"property": "local vibrational modes of a defect", "host": "α-Al₂O₃", "formula": "Al2O3", "defect": "Na on a site of Al", "symbol": "Na_Al", "charge": "+1", "space_group_of_the_host": "R-3c", "series": ["Local modes of an atom on a site of Al in α-Al₂O₃", "Local modes of Na_Al in α-Al₂O₃, by charge", "Local modes of Na_Al(+1) across hosts"], "method": "Every value is calculated by DFT, and not measured, in the plane-wave PAW program VASP 6.6.1, and is in the meta-GGA r²SCAN unless it's under another method's name. The cell has 80 sites, on the lattice of r²SCAN in our DFT code, with one mean-value k-point, a cutoff of 500 eV and the PAW files Al, Na_pv and O_GW_new. Its charge has a uniform background, and its forces no correction for that. Each run began with a rough one in PBEsol, from neutral atoms, whose mismatch in charge can set off a BRMIX warning there. The form and spin that it starts from were the lowest at this charge in HSE06, in a search of many sites, shapes and spins in our DFT code, in which this charge is stable for some Fermi levels. That leaves out states whose carrier spreads into the host's bands. Such a search misses a lower form in about 4% of cases. r²SCAN relaxed that start, and moved the light atom (Na#1) by ±0.02 Å along three axes. The other force constants began as the perfect supercell's in r²SCAN, with guessed springs for new bonds. Those that a local mode needs were then calculated, by further moves along it, until at least 95% of it lay along calculated moves. That analysis is by our own code. To compare methods, the screened hybrid HSE06 and the GGAs PBEsol and RPBE were each set to relax the defect in that cell, and to move one light atom there along its stiffest axis. All keep that one lattice. Each method's own would change its values. There is no dispersion term, spin–orbit coupling, temperature or zero-point expansion of the lattice.", "lab_check": "For modes of heavier atoms, r²SCAN passed a check against 45 measured lines in semiconductors, with none in an oxide. It found no mode for one. Its harmonic values of the rest were 2.0% off on average and 9% at worst, and its changes between defects in one host were 8% off, with the right sign in 269 of the 270 that were over 3%. HSE06 was about 2% off, and PBEsol and RPBE 3 to 4% too low. Over both H and heavier atoms, 45 isotope shifts were 4.6% off. Most of the measured lines were read in abstracts, reviews and tables, and no mode in a gap of the host's bands was among them.", "known_error": "In 95 defects in oxides, nitrides and other crystals with wide gaps, a cell of about twice this size changed local modes by 0.5% on average and 2.6% at most, but for one that relaxed otherwise. A 2×2×2 k-mesh changed those of about 120 defects by 0.2% on average and 3% at most. Harder PAW files at 950 eV changed 115 defects' modes by 0.5% on average and 7% at most. Moving every atom changed three defects' by at most 0.2%. A mode near a band's edge can count as local in one cell and not in another, and one can be missed if it's weakly localised, above all in a gap, or if it lies mostly on a displaced neighbour. Under 1,000 cm⁻¹ HSE06's values, which come from its forces, are now and then rough. ", "definitions": "A local mode here lies outside the perfect crystal's phonon bands (over 1% above their top, or in a gap and 2.5% clear of them), and has at least 30% of its kinetic energy on the light atoms and their neighbours. The defect's other atoms may have modes of their own, which are given apart, and only where they were calculated and lie over 2% above the bands. The point group is that of the atoms within about 3 Å of the defect, to 0.05 Å. Modes that it makes degenerate are given as one, at their mean, since the cell's shape and its k-points can split them, and can lower the point group too. Wavenumbers are harmonic unless they're called anharmonic, and are for each element's commonest isotope. Whether a mode shows in infrared absorption or Raman scattering isn't calculated. A light atom's force constants and own wavenumbers are with every other atom held, along its three principal axes, and aren't lines of a spectrum. Its quartiles are those of the wavenumbers among which its kinetic energy along that axis is shared once all atoms move. Inside the host's bands these are rough, since they rest mostly on the perfect crystal's force constants, and are no sharp lines. A small v is a vacancy.", "notes": ["In the search another spin lay within about 0.1 eV, so its spin is undecided.", "In r²SCAN an empty level lies only 0.10 eV above a filled one of the same spin, which can soften its modes too much.", "PBEsol has no values, as its electrons didn't keep one state with a gap.", "RPBE has no values, as its electrons didn't keep one state with a gap."], "structure_in_r²SCAN": {"shape": "One Na lies on a 6-fold site of Al, with 6 O at 2.08 to 2.24 Å.", "point_group": "C3", "atoms_Å": {"Na#1": "0.000 0.000 0.000", "O#2": "1.965 -0.140 0.672", "O#3": "-1.106 -1.629 0.673", "O#4": "-0.858 1.775 0.671", "O#5": "0.778 -1.320 -1.612", "O#6": "-1.544 -0.010 -1.612", "O#7": "0.758 1.349 -1.615", "O#8": "3.869 -1.383 0.597", "O#9": "-0.735 4.055 0.601"}, "largest_force_left_eV/Å": 0.009}, "electrons_in_r²SCAN": {"net_spin_μB": 3, "moments_in_the_atoms'_spheres_μB": {"O#2": 0.42, "O#3": 0.42, "O#4": 0.43, "O#5": 0.09, "O#6": 0.1, "O#7": 0.14, "O#8": 0.24, "O#9": 0.21}, "least_gap_within_one_spin_at_the_k_point_eV": 0.1, "energies_of_other_net_spins_above_it_unrelaxed_eV": {"1 μB": 0.03, "5 μB": 7.98}}, "top_of_the_host's_phonon_bands_in_r²SCAN": "877 cm⁻¹, from the force constants of a perfect cell of 190 sites. Those lack the long-range field of the longest longitudinal optical waves, which may lie higher, or in a gap. Without that field a gap among the optical bands can also close, and a mode in it then isn't listed.", "local_modes": "In r²SCAN none was found about Na#1, whose motion is shared among the host's own modes, or only weakly localised.", "light_atoms_in_r²SCAN": [{"atom": "Na#1", "neighbours_Å": {"O#3": 2.081, "O#2": 2.081, "O#4": 2.082, "O#5": 2.224, "O#6": 2.232, "O#7": 2.236}, "principal_axes": [{"axis": "-0.77 0.64 0.02", "force_constant_eV/Å²": 11.1, "own_wavenumber_cm⁻¹": 362, "quartiles_cm⁻¹": [270, 320, 380]}, {"axis": "0.64 0.77 0.03", "force_constant_eV/Å²": 11.0, "own_wavenumber_cm⁻¹": 361, "quartiles_cm⁻¹": [270, 320, 380]}, {"axis": "0.00 -0.03 1.00", "force_constant_eV/Å²": 6.64, "own_wavenumber_cm⁻¹": 280, "quartiles_cm⁻¹": [200, 220, 290]}]}], "own_wavenumber_of_Na#1_along_its_stiffest_axis": {"by_method_cm⁻¹": {"r²SCAN": 362, "HSE06": 338}, "methods'_range_as_%_of_their_mean": 7.1}, "bonds_by_method_Å": {"mean from Na#1 to O#3, O#2 and O#4": {"r²SCAN": 2.081, "HSE06": 2.114}}, "host_crystal": {"primitive_cell_Å": ["-4.7596 0.0000 0.0000", "2.3798 -4.1219 0.0000", "-2.3798 1.3740 4.3321"], "supercell_matrices": {"80 sites": [[-2, -2, 0], [-2, 0, 0], [0, 0, -2]]}}, "run_times": ["r²SCAN relaxation, force constants and local modes, in VASP, in the small cell (80 atoms): 1,521 s on 16 vCPUs (Intel Xeon).", "HSE06 relaxation and displacements, in VASP, in the small cell (80 atoms): 2,178 s on 32 vCPUs (AMD EPYC).", "PBEsol relaxation and displacements, in VASP, in the small cell (80 atoms): 792 s on 16 vCPUs (AMD EPYC).", "RPBE relaxation and displacements, in VASP, in the small cell (80 atoms): 625 s on 16 vCPUs (AMD EPYC).", "r²SCAN single point at another spin, in VASP, in the small cell, 2 runs (80 atoms): 157 to 162 s each on 16 vCPUs (AMD EPYC, Intel Xeon)."]}